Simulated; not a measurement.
{"formula": "Fr2MnH5", "space_group": "I4mm", "property": "altermagnetism and spin splitting", "method": {"name": "r²SCAN", "program": "dft", "known_error": "Its classing of a given order agreed with a second analysis for all 137 antiferromagnets in our tests, so it is as sure as the calculated order and structure."}, "notes": ["In the calculated order, spins are opposed in half of the Mn–Mn pairs at 6.46 Å and in all at 6.55 Å. The real crystal's pattern can be another.", "The values leave out spin–orbit coupling.", "The remaining notes are on the crystal's structure and ground state.", "Nearly all the compounds of Fr from which the hull is built are copies of like elements' compounds, so a missing competing phase is likelier than usual.", "r²SCAN can choose the wrong magnetic order, or give one to a crystal that really has none."], "caution": "The crystal's structure or ground state is in some doubt; see the notes after the results.", "structure": {"cell": {"a": 6.545, "c": 9.006}, "sites": [["Fr", "4b", 0, 0.5, 0], ["Mn", "2a", 0, 0, 0.2243], ["H", "2a", 0, 0, 0.0303], ["H", "8c", 0.1774, 0.1774, 0.26]], "relaxed_in": "r²SCAN", "starting_structure": "a guess, made by putting other elements into another crystal's structure, with its cell estimated from like compounds, by learned potentials and a fit to DFT's volumes"}, "values": {"is_altermagnet": false, "largest_spin_moment_within_a_sphere_μB": 2.83}, "ground_state": {"method": "r²SCAN", "program": "dft", "energy_above_hull_meV_per_atom": 11, "magnetic_order": "antiferromagnetic"}, "notes_on_the_results": {"notes": ["It isn't an altermagnet, since a translation takes one spin's atoms to the other's, which makes the two spins' bands the same at every k-point. None of the orders that were searched is one.", "The remaining notes are on the crystal's structure and ground state.", "Without a U, the gap in r²SCAN of a compound with moments on an open d shell can be several times too narrow."]}}